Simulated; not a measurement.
{"formula": "BaMg2Ni9", "space_group": "R-3m", "property": "Bader charges", "method": {"name": "r²SCAN, with Bader's analysis of the density", "program": "our DFT code", "known_error": "In our tests on over 100 crystals, our DFT code's and VASP's mean charges of an element differed by 0.01 e in the median, and by about 0.3 e at most, in perchlorates, where our DFT code's match a calculation with all the electrons."}, "notes": ["Sites are numbered by element in the order of the structure's list, and are given only where an element's atoms differ by 0.05 e or more.", "A Bader charge is not an oxidation state: in a salt it's usually smaller, and in an alloy it also counts how the atoms share the space.", "Our own script averages the atoms' charges, and gives any maximum of the density on a bond between two like atoms of a non-metal or metalloid to those atoms.", "Electrons between the atoms, as in an electride, count as an atom's unless the density has a maximum there.", "The remaining notes are on the crystal's structure and ground state.", "r²SCAN can give a metal moments that are too large, or that the real one lacks, and can choose the wrong order."], "values": {"mean_charges_e": {"Ba": 1.02, "Mg": 1.59, "Ni": -0.47}, "charges_of_unlike_sites_e": {"Ni1": -0.67, "Ni2": -0.16, "Ni3": -0.53}, "mean_basin_volumes_Å3": {"Ba": 20.1, "Mg": 5.9, "Ni": 14.8}}, "structure": {"cell": {"a": 4.927, "c": 23.567}, "sites": [["Ba", "3a", 0, 0, 0], ["Mg", "6c", 0, 0, 0.1454], ["Ni", "3b", 0, 0, 0.5], ["Ni", "6c", 0, 0, 0.3338], ["Ni", "18h", 0.1648, 0.8352, 0.2471]], "relaxed_in": "r²SCAN", "starting_structure": "a guess, made by putting other elements into another crystal's structure, and relaxing or resizing it with learned potentials"}, "ground_state": {"method": "r²SCAN", "program": "our DFT code", "energy_above_hull_meV_per_atom": 100, "magnetic_order": "ferromagnetic"}, "run_times": {"this_property": ["Our DFT code, r²SCAN single point with Bader charges (12 atoms, 784 k-points, spin-polarised): 26 s on 16 vCPUs (AMD EPYC)."]}}